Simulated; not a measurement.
{"formula": "Ce8TiS17", "space_group": "C2/m", "property": "band gap", "method": {"name": "HSE06, without phonons or spin–orbit coupling", "program": "dft", "known_error": "We have no test on such magnets, and in our tests on 44 magnetic insulators of 3d metals HSE06 missed the measured gap by 0.7 eV on average."}, "notes": ["HSE06's band edges were sought on its k-mesh, at points where the ground state's bands lie at or near their edges, and where its own levels pointed to a narrower gap. So a place that symmetry doesn't fix is usually taken from those bands, and is only rough.", "Coordinates of k are in the reciprocal axes of the conventional cell.", "The remaining notes are on the crystal's structure and ground state.", "r²SCAN leaves the 4f electron of trivalent Ce at the Fermi level, which can make an insulator a metal. A partly filled 4f shell has several states in r²SCAN, and a calculation can end in one that is up to 0.1 eV per atom above the lowest.", "r²SCAN can choose the wrong magnetic order, or give one to a crystal that really has none."], "caution": "The crystal's structure or ground state is in some doubt; see the notes after the results.", "values": {"band_gap_eV": 0.18, "gap_type": "indirect", "valence_top_at": "Γ", "conduction_bottom_at": "zone-boundary point k = (1, 0, 0)", "least_direct_gap_eV": 0.39, "least_direct_gap_at": "near k = (0.43, 0.1, −0.01)", "sizes_of_the_largest_moments_within_atomic_spheres_μB": {"Ce": 0.81, "S": 0.14}}, "structure": {"cell": {"a": 13.394, "b": 8.578, "c": 10.578, "beta": 100.67}, "sites": [["Ce", "4i", 0.2067, 0, 0.4583], ["Ce", "4i", 0.3167, 0, 0.9776], ["Ce", "8j", 0.0584, 0.2464, 0.7037], ["Ti", "2a", 0, 0, 0], ["S", "2c", 0, 0, 0.5], ["S", "4i", 0.0596, 0, 0.2256], ["S", "4i", 0.2074, 0, 0.7206], ["S", "4i", 0.3021, 0, 0.2459], ["S", "4i", 0.4803, 0, 0.8305], ["S", "8j", 0.1274, 0.3022, 0.4669], ["S", "8j", 0.1288, 0.1897, 0.9714]], "relaxed_in": "r²SCAN", "starting_structure": "a guess, made by putting other elements into another crystal's structure, and relaxing or resizing it with learned potentials"}, "ground_state": {"method": "r²SCAN", "program": "dft", "energy_above_hull_meV_per_atom": 13, "band_gap_eV": 0.14, "magnetic_order": "antiferromagnetic"}, "notes_on_the_results": {"notes": ["The remaining notes are on the crystal's structure and ground state.", "In its magnetic order, a distortion shifts atoms by up to 0.03 Å, which is averaged out in the structure that is given."]}, "run_times": {"this_property": ["HSE06 single point with band energies, with its SCF unconverged, 2 runs (26 atoms, 16 k-points, bands at 6 k-points, spin-polarised): 6.7 to 12 min each on 16 vCPUs (Intel Xeon).", "PBEsol+U single point, with its SCF unconverged, 2 runs (26 atoms, 9 k-points, spin-polarised): 8.8 to 13 min each on 16 vCPUs (Intel Xeon).", "PBEsol+U single point (26 atoms, 9 k-points, spin-polarised): 18 min on 16 vCPUs (Intel Xeon).", "PBEsol+U single point (26 atoms, 9 k-points, spin-polarised): 3.4 min on 4 vCPUs (Intel Xeon).", "PBEsol+U search for the lowest filling of the orbitals (26 atoms, 9 k-points, spin-polarised, light settings): 14 min on 4 vCPUs (Intel Xeon).", "HSE06 single point with band energies, 5 runs (26 atoms, 16 k-points, spin-polarised): from 96 min (bands at 17 k-points) to 2.0 h (bands at 16 k-points) on 32 vCPUs (Intel Xeon), summing to 9.0 h.", "Together these used 304 vCPU-hours."]}}